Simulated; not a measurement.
{"material": "C2/c SrSiO₃(10-1) on I4₁/a HfGeO₄(001)", "family": "junctions of semiconductors and insulators", "design": {"substrate": "HfGeO4", "film": "SrSiO3", "fit": 1}, "method": "One abrupt interface between two stoichiometric slabs in vacuum, at 0 K, with the film strained to the substrate. Indices are on the axes of each space group's standard setting. Each crystal was relaxed beforehand in r²SCAN+rVV10 in VASP. The learned potential PET-MAD ranked its faces and endings, and with D3 chose the arrangement, and but for magnetic metals and some other magnets set the film's thinning and inner displacements and each slab's far face, which DFT holds as they are. r²SCAN+rVV10 in our DFT code (PAW, 480 eV, dipole correction) relaxed up to 6 Å on each side of the interface, and the same atoms of each slab alone, for up to three pairs of endings. The values are those of the pair with the highest work of separation less the cost of its two cuts, which is the potential's less what the bare slabs gain in DFT. Band edges are those of the unstrained bulk crystals in HSE06, plus any spin–orbit shift from r²SCAN in VASP, lined up by the atoms' potentials in each slab's middle, and followed to the interface along any field there.", "check_against_measurements": {"summary": "The valence offsets were compared with published measurements on 103 pairs, whatever face was measured, and the conduction offsets on 40, many of them derived from measured gaps. They were 0.91 and 0.93 eV off (root mean square). Half of the valence offsets were within 0.38 eV, but 19 missed by over 1 eV, and the worst by 3.9 eV. Sorted afterwards, those with a face that is said to be made neutral by a partly filled plane, or with a warning of a field, did no better than predicting no change, and those with a gap of over 6 eV were about 1.2 eV off. The work and the dipole are unchecked. About a fifth of the library was added after this comparison: most of its magnets, ordered alloys and semimetals, every crystal of over 24 atoms, and those with Pr, Nd or a noble gas.", "properties": {"valence offset": {"bar": "missed, with a mean error in a change of 0.92 eV, against a bar of 0.35 and 1.76 for predicting no change", "least_change_taken_as_resolved": "0.95 eV"}, "conduction offset": {"bar": "missed, with a mean error in a change of 0.70 eV, against a bar of 0.35 and 1.42 for predicting no change", "least_change_taken_as_resolved": "0.95 eV"}}}, "known_limit": "Our DFT code often warns that a k-mesh, which is shifted off Γ, lacks the crystal's symmetry. For 107 bulk crystals with that warning, the HSE06 gaps were within 0.1 eV of VASP's. Its effect on the slabs is untested.", "warnings": ["Only those faces of SrSiO₃ that have small cells were tried, so it may have one of lower energy.", "Nothing tests how far the two crystals would react in time, or whether this interface could be grown. Other faces, endings or oxygen contents can give very different values."], "substrate": {"formula": "HfGeO4", "space_group": "I4_1/a", "lattice_lengths_A": [4.846, 4.846, 10.453], "face": "(001)", "cells_in_the_ending": 1, "outer_planes_before_relaxing": "O₂, HfGe at 0.9 Å, O₂ at 1.7 Å, O₂ at 2.6 Å", "on_the_relaxed_bare_face": "each element's outermost atom lies at a depth of 0.0 Å for O, 0.7 Å for Ge and 1.0 Å for Hf", "hse06_gap_eV": 6.24, "r2scan_rvv10_gap_without_spin_orbit_coupling_eV": 5.04, "spin_orbit_coupling_included": true, "bare_ionisation_energy_eV": 8.93, "bare_electron_affinity_eV": 2.69}, "film": {"formula": "SrSiO3", "space_group": "C2/c", "lattice_lengths_A": [12.29, 7.119, 10.878], "face": "(10-1)", "cells_in_the_ending": 1, "outer_planes_before_relaxing": "O₂, Sr₂ at 1.0 Å, Si₂O₂ at 1.5 Å, O₄ at 1.7 Å", "on_the_relaxed_bare_face": "each element's outermost atom lies at a depth of 0.0 Å for O, 0.9 Å for Sr and 1.2 Å for Si", "note": "The lattice lengths are the unstrained crystal's, and the bare levels the strained film's.", "hse06_gap_eV": 6.46, "r2scan_rvv10_gap_without_spin_orbit_coupling_eV": 5.24, "spin_orbit_coupling_included": true, "bare_ionisation_energy_eV": 7.88, "bare_electron_affinity_eV": 1.42}, "fit": "1 cell of SrSiO₃(10-1) on 4 of HfGeO₄(001), with [010] along [110], in 93.9 Å² and 288 atoms; the film is strained by +4.7% and −3.8% in the plane and +0.4% along its normal", "values": {"valence_offset_eV": 0.02, "conduction_offset_eV": 0.23, "work_of_separation_J_per_m2": 1.03, "shortest_distance_across_A": 1.9, "interface_dipole_eV": -1.04, "alignment": "between types I and II, as the two valence edges are nearly level"}, "standard_errors": {}, "definitions": {"valence_offset_eV": "The film's valence edge less the substrate's.", "conduction_offset_eV": "The film's conduction edge less the substrate's.", "work_of_separation_J_per_m2": "The energy to part the interface into two relaxed slabs, with the film still strained.", "shortest_distance_across_A": "The shortest distance between an atom of the substrate and one of the film.", "interface_dipole_eV": "How far joining raises the film's levels against the substrate's, from where a common vacuum level puts them."}, "search": ["the learned potential PET-MAD, with D3's dispersion, relaxed 32 placings, and has a work of separation of 1.01 J/m² for this one", "HfGeO₄ ends, before relaxing and in one cell of its face, in O₂, HfGe at 0.9 Å, O₂ at 1.7 Å, O₂ at 2.6 Å", "SrSiO₃ ends, before relaxing and in one cell of its face, in O₂, Sr₂ at 1.0 Å, Si₂O₂ at 1.5 Å, O₄ at 1.7 Å"], "other_endings": [], "bonding": "shortest distance across 1.90 Å (O–Ge, the film's atom first); contacts within 1.17 times their covalent radii and 0.7 Å of both atoms' shortest: O–Ge 1.1 per nm² at 1.90 Å, O–Hf 1.1 per nm² at 2.08 Å, Sr–O 4.3 per nm² at 2.50–2.68 Å", "structure": {"cell_A": [[4.846, 4.846, 0.0], [-9.691, 9.691, 0.0], [0.0, 0.0, 51.2]], "symbols": "O O Hf Ge O O O O Hf Ge O O O O Hf Ge O O O O Hf Ge O O O O Hf Ge O O O O Hf Ge O O O O Hf Ge O O O O Hf Ge O O O O Hf Ge O O O O Hf Ge O O O O Hf Ge O O O O Hf Ge O O O O Hf Ge O O O O Hf Ge O O O O Hf Ge O O O O Hf Ge O O O O Hf Ge O O O O Hf Ge O O O O Hf Ge O O O O Hf Ge O O O O Hf Ge O O O O Hf Ge O O O O Hf Ge O O O O Hf Ge O O O O Hf Ge O O O O Hf Ge O O O O Hf Ge O O O O Hf Ge O O O O Sr Sr Si Si O O O O O O Sr Sr Si Si O O O O O O O O Si Si Sr Sr O O O O Sr Sr Si Si O O O O O O Sr Sr Si Si O O O O O O O O Si Si Sr Sr O O O O Sr Sr Si Si O O O O O O Sr Sr Si Si O O O O O O O O Si Si Sr Sr O O O O Sr Sr Si Si O O O O O O Sr Sr Si Si O O O O O O O O Si Si Sr Sr O O", "substrate_atoms": 168, "positions_from_the_learned_potential_A": [[-1.05, 8.45, 6.68], [-3.8, 6.09, 6.68], [-2.42, 7.27, 7.65], [0.0, 9.69, 7.4], [-1.24, 5.72, 8.35], [-3.6, 8.81, 8.35], [-3.53, 6.42, 9.37], [-1.32, 8.11, 9.37], [-2.42, 4.84, 10.18], [-4.85, 7.27, 10.19], [-4.0, 8.58, 11.04], [-0.84, 5.96, 11.04], [-3.26, 5.97, 11.95], [-1.58, 8.57, 11.95], [-4.85, 4.85, 12.81], [-2.42, 7.27, 12.81], [-3.72, 8.11, 13.68], [-1.12, 6.43, 13.68], [-1.12, 8.85, 14.56], [-3.72, 5.68, 14.56], [-4.85, 7.27, 15.43], [-2.42, 4.85, 15.43], [-1.58, 6.15, 16.29], [-3.26, 8.39, 16.29], [-0.84, 8.39, 17.18], [-4.01, 6.15, 17.18], [-2.42, 7.27, 18.04], [-4.85, 4.85, 18.04], [-1.31, 5.67, 18.9], [-3.55, 8.85, 18.91], [-3.55, 6.43, 19.79], [-1.31, 8.09, 19.82], [-2.45, 4.84, 20.65], [-4.83, 7.3, 20.66], [-3.99, 8.59, 21.51], [-0.84, 5.92, 21.5], [-3.26, 5.95, 22.38], [-1.55, 8.53, 22.46], [-4.87, 4.9, 23.13], [-2.41, 7.21, 23.3], [-3.71, 8.01, 24.12], [-1.18, 6.27, 24.17], [-5.9, 8.45, 6.68], [-3.8, 10.93, 6.68], [-2.42, 12.11, 7.65], [-4.85, 9.69, 7.4], [-1.24, 10.57, 8.35], [-8.45, 8.81, 8.35], [-3.53, 11.27, 9.37], [-6.17, 8.11, 9.37], [-2.42, 9.69, 10.18], [-4.85, 12.11, 10.19], [-4.0, 13.42, 11.04], [-5.69, 5.96, 11.04], [-3.26, 10.81, 11.95], [-6.43, 8.57, 11.95], [-4.85, 9.69, 12.81], [-7.27, 7.27, 12.81], [-3.72, 12.95, 13.68], [-5.97, 6.43, 13.68], [-5.97, 8.85, 14.56], [-3.72, 10.53, 14.56], [-4.85, 12.11, 15.43], [-2.42, 9.69, 15.43], [-1.58, 10.99, 16.29], [-8.11, 8.39, 16.29], [-5.68, 8.39, 17.18], [-4.01, 10.99, 17.18], [-7.27, 7.27, 18.04], [-4.85, 9.69, 18.04], [-1.31, 10.52, 18.89], [-8.38, 8.87, 18.89], [-3.54, 11.26, 19.8], [-6.15, 8.12, 19.83], [-2.43, 9.69, 20.66], [-4.85, 12.09, 20.66], [-3.95, 13.39, 21.45], [-5.71, 6.0, 21.46], [-3.27, 10.85, 22.52], [-6.37, 8.55, 22.65], [-4.76, 9.7, 23.36], [-2.4, 12.09, 23.49], [-3.72, 13.11, 24.18], [-6.03, 6.17, 24.22], [-5.9, 13.3, 6.68], [1.05, 1.24, 6.68], [-7.27, 12.11, 7.65], [-4.85, 14.53, 7.4], [-6.09, 10.57, 8.35], [1.24, 3.97, 8.35], [1.32, 1.58, 9.37], [-6.17, 12.96, 9.37], [-7.27, 9.69, 10.18], [-0.0, 2.42, 10.19], [0.84, 3.73, 11.04], [-5.69, 10.81, 11.04], [-8.11, 10.81, 11.95], [3.26, 3.72, 11.95], [0.0, 0.0, 12.81], [-7.27, 12.11, 12.81], [1.12, 3.26, 13.68], [-5.97, 11.28, 13.68], [3.72, 4.01, 14.56], [-8.57, 10.53, 14.56], [-0.0, 2.42, 15.43], [-7.27, 9.69, 15.43], [-6.43, 10.99, 16.29], [1.58, 3.54, 16.29], [-5.68, 13.24, 17.18], [0.84, 1.3, 17.18], [-7.27, 12.11, 18.04], [0.0, 0.0, 18.04], [-6.13, 10.54, 18.91], [1.29, 4.0, 18.91], [1.32, 1.59, 19.8], [-6.15, 12.95, 19.82], [-7.24, 9.71, 20.67], [0.0, 2.41, 20.65], [0.81, 3.73, 21.52], [-5.66, 10.8, 21.55], [-8.12, 10.87, 22.42], [3.28, 3.69, 22.44], [-9.66, 9.67, 23.09], [2.36, 2.46, 23.37], [1.19, 3.46, 24.21], [-6.17, 11.21, 24.27], [-1.05, 3.6, 6.68], [1.05, 6.09, 6.68], [2.42, 7.27, 7.65], [0.0, 4.84, 7.4], [3.6, 5.72, 8.35], [-3.6, 3.97, 8.35], [1.32, 6.42, 9.37], [-1.32, 3.27, 9.37], [2.42, 4.84, 10.18], [-0.0, 7.27, 10.19], [0.84, 8.58, 11.04], [-0.84, 1.12, 11.04], [1.58, 5.97, 11.95], [-1.58, 3.72, 11.95], [0.0, 4.85, 12.81], [-2.42, 2.42, 12.81], [1.12, 8.11, 13.68], [-1.12, 1.58, 13.68], [-1.12, 4.01, 14.56], [1.12, 5.68, 14.56], [0.0, 7.27, 15.43], [2.42, 4.85, 15.43], [3.26, 6.15, 16.29], [-3.26, 3.54, 16.29], [-0.84, 3.54, 17.18], [0.84, 6.15, 17.18], [2.42, 7.27, 18.04], [0.0, 4.85, 18.04], [3.53, 5.68, 18.89], [-3.54, 4.01, 18.89], [1.3, 6.42, 19.82], [-1.32, 3.26, 19.85], [2.41, 4.84, 20.67], [-0.01, 7.24, 20.68], [0.84, 8.57, 21.47], [-0.83, 1.07, 21.43], [1.55, 6.03, 22.57], [-1.58, 3.6, 22.75], [-0.0, 4.79, 23.24], [2.37, 7.16, 23.72], [1.03, 8.47, 24.23], [-0.93, 1.34, 24.11], [0.12, 3.25, 44.52], [-5.75, 7.09, 44.52], [-3.68, 6.26, 43.58], [0.95, 1.18, 43.58], [-0.06, 4.24, 43.31], [-6.73, 7.26, 43.31], [-3.0, 10.87, 43.12], [1.17, 5.35, 43.12], [3.86, 5.01, 42.88], [-2.65, 8.19, 42.88], [-1.39, 5.11, 42.98], [-7.61, 8.59, 42.97], [-5.02, 12.36, 41.99], [-0.32, 7.37, 41.99], [-3.07, 9.54, 42.14], [2.5, 5.42, 42.14], [-5.71, 7.04, 41.95], [0.16, 3.22, 41.95], [-4.14, 4.98, 41.38], [-7.48, 11.34, 41.38], [-4.41, 9.8, 41.3], [2.24, 6.76, 41.29], [2.41, 4.2, 40.99], [-1.85, 9.64, 40.99], [-5.42, 5.83, 40.86], [1.37, 2.92, 40.86], [-1.86, 4.06, 40.54], [-6.55, 9.06, 40.54], [-4.05, 12.72, 39.87], [-0.68, 6.39, 39.88], [-5.57, 6.49, 39.42], [0.71, 3.08, 39.42], [1.8, 5.48, 38.85], [-3.13, 10.25, 38.85], [-4.32, 13.47, 38.49], [-1.42, 6.67, 38.49], [-2.51, 5.43, 38.31], [-7.91, 9.7, 38.32], [-5.32, 9.51, 38.19], [-2.31, 2.83, 38.18], [4.06, 4.6, 38.11], [-2.21, 8.01, 38.11], [-4.6, 6.95, 37.28], [0.25, 2.11, 37.28], [-2.59, 4.12, 37.28], [-6.6, 9.79, 37.28], [-0.28, 6.41, 37.29], [-4.07, 12.35, 37.27], [1.28, 4.46, 36.45], [-2.14, 10.74, 36.46], [-3.87, 4.4, 36.38], [-6.88, 11.08, 36.39], [-6.68, 8.48, 36.26], [-1.29, 4.21, 36.25], [-0.04, 5.29, 36.08], [-2.93, 12.08, 36.08], [3.54, 3.58, 35.72], [-1.22, 8.5, 35.72], [-3.59, 7.4, 35.1], [-0.23, 1.09, 35.12], [-0.3, 6.05, 34.7], [-3.66, 12.36, 34.68], [-7.43, 9.86, 34.08], [-2.67, 4.95, 34.08], [-3.85, 8.16, 33.72], [-0.96, 1.36, 33.72], [2.8, 4.97, 33.54], [-2.6, 9.24, 33.55], [-0.01, 9.05, 33.42], [-6.7, 12.06, 33.41], [-5.17, 8.98, 33.34], [-1.75, 2.7, 33.34], [0.71, 6.49, 32.51], [-4.13, 11.34, 32.51], [2.71, 3.65, 32.51], [-1.29, 9.33, 32.51], [0.18, 1.1, 32.52], [-3.6, 7.04, 32.5], [-7.95, 8.85, 31.68], [-1.68, 5.44, 31.69], [1.44, 3.94, 31.61], [-1.58, 10.62, 31.62], [-1.38, 8.02, 31.49], [-5.67, 13.43, 31.48], [-9.26, 9.67, 31.31], [-2.47, 6.77, 31.31], [-5.67, 7.96, 30.93], [-0.76, 3.18, 30.93], [1.66, 6.91, 30.36], [-4.53, 10.39, 30.34], [0.16, 0.74, 29.93], [-3.21, 7.05, 29.92], [-2.07, 9.43, 29.27], [2.62, 4.41, 29.27], [1.48, 7.65, 28.95], [-5.27, 10.57, 28.94], [-6.3, 9.28, 28.84], [-2.07, 3.82, 28.84], [0.49, 3.58, 28.49], [-6.08, 6.72, 28.55], [0.21, 8.53, 28.5], [-6.16, 11.84, 28.5], [-8.53, 10.77, 27.79], [-3.58, 6.09, 27.78], [-6.45, 8.05, 27.72], [-0.86, 3.97, 27.69], [-4.12, 10.31, 27.77], [1.74, 6.46, 27.81], [-2.58, 8.38, 26.92], [3.7, 4.96, 26.92], [-7.86, 8.39, 27.09], [-1.18, 5.39, 27.08], [-1.08, 2.74, 26.59], [-5.19, 8.2, 26.65], [-3.9, 9.21, 26.51], [2.83, 6.25, 26.54], [-0.34, 7.39, 26.22], [-4.99, 12.36, 26.21], [-4.05, 10.2, 25.25], [1.77, 6.31, 25.3]], "relaxed_positions_A": [[-1.05, 8.45, 6.68], [-3.8, 6.09, 6.68], [-2.42, 7.27, 7.65], [0.0, 9.69, 7.4], [-1.24, 5.72, 8.35], [-3.6, 8.81, 8.35], [-3.53, 6.42, 9.37], [-1.32, 8.11, 9.37], [-2.42, 4.84, 10.18], [-4.85, 7.27, 10.19], [-4.0, 8.58, 11.04], [-0.84, 5.96, 11.04], [-3.26, 5.97, 11.95], [-1.58, 8.57, 11.95], [-4.85, 4.85, 12.81], [-2.42, 7.27, 12.81], [-3.72, 8.11, 13.68], [-1.12, 6.43, 13.68], [-1.12, 8.85, 14.56], [-3.72, 5.68, 14.56], [-4.85, 7.27, 15.43], [-2.42, 4.85, 15.43], [-1.58, 6.15, 16.29], [-3.26, 8.39, 16.29], [-0.84, 8.39, 17.18], [-4.01, 6.15, 17.18], [-2.42, 7.27, 18.04], [-4.85, 4.85, 18.04], [-1.31, 5.68, 18.9], [-3.55, 8.85, 18.9], [-3.55, 6.43, 19.79], [-1.31, 8.09, 19.82], [-2.45, 4.84, 20.66], [-4.83, 7.3, 20.66], [-3.99, 8.59, 21.51], [-0.84, 5.91, 21.51], [-3.26, 5.96, 22.38], [-1.55, 8.52, 22.46], [-4.87, 4.9, 23.14], [-2.41, 7.21, 23.31], [-3.71, 8.01, 24.12], [-1.18, 6.29, 24.17], [-5.9, 8.45, 6.68], [-3.8, 10.93, 6.68], [-2.42, 12.11, 7.65], [-4.85, 9.69, 7.4], [-1.24, 10.57, 8.35], [-8.45, 8.81, 8.35], [-3.53, 11.27, 9.37], [-6.17, 8.11, 9.37], [-2.42, 9.69, 10.18], [-4.85, 12.11, 10.19], [-4.0, 13.42, 11.04], [-5.69, 5.96, 11.04], [-3.26, 10.81, 11.95], [-6.43, 8.57, 11.95], [-4.85, 9.69, 12.81], [-7.27, 7.27, 12.81], [-3.72, 12.95, 13.68], [-5.97, 6.43, 13.68], [-5.97, 8.85, 14.56], [-3.72, 10.53, 14.56], [-4.85, 12.11, 15.43], [-2.42, 9.69, 15.43], [-1.58, 10.99, 16.29], [-8.11, 8.39, 16.29], [-5.68, 8.39, 17.18], [-4.01, 10.99, 17.18], [-7.27, 7.27, 18.04], [-4.85, 9.69, 18.04], [-1.31, 10.52, 18.89], [-8.38, 8.87, 18.88], [-3.55, 11.26, 19.8], [-6.15, 8.12, 19.83], [-2.43, 9.7, 20.66], [-4.85, 12.09, 20.66], [-3.95, 13.39, 21.45], [-5.7, 6.0, 21.47], [-3.28, 10.86, 22.51], [-6.37, 8.54, 22.66], [-4.77, 9.7, 23.37], [-2.41, 12.08, 23.5], [-3.72, 13.1, 24.18], [-6.04, 6.17, 24.23], [-5.9, 13.3, 6.68], [1.05, 1.24, 6.68], [-7.27, 12.11, 7.65], [-4.85, 14.53, 7.4], [-6.09, 10.57, 8.35], [1.24, 3.97, 8.35], [1.32, 1.58, 9.37], [-6.17, 12.96, 9.37], [-7.27, 9.69, 10.18], [-0.0, 2.42, 10.19], [0.84, 3.73, 11.04], [-5.69, 10.81, 11.04], [-8.11, 10.81, 11.95], [3.26, 3.72, 11.95], [0.0, 0.0, 12.81], [-7.27, 12.11, 12.81], [1.12, 3.26, 13.68], [-5.97, 11.28, 13.68], [3.72, 4.01, 14.56], [-8.57, 10.53, 14.56], [0.0, 2.42, 15.43], [-7.27, 9.69, 15.43], [-6.43, 10.99, 16.29], [1.58, 3.54, 16.29], [-5.68, 13.24, 17.18], [0.84, 1.3, 17.18], [-7.27, 12.11, 18.04], [0.0, 0.0, 18.04], [-6.13, 10.54, 18.91], [1.29, 4.0, 18.91], [1.32, 1.59, 19.8], [-6.15, 12.96, 19.81], [-7.24, 9.71, 20.68], [0.01, 2.41, 20.66], [0.82, 3.73, 21.53], [-5.67, 10.8, 21.55], [-8.13, 10.87, 22.41], [3.28, 3.68, 22.44], [-9.65, 9.67, 23.1], [2.37, 2.46, 23.36], [1.19, 3.45, 24.22], [-6.17, 11.2, 24.27], [-1.05, 3.6, 6.68], [1.05, 6.09, 6.68], [2.42, 7.27, 7.65], [0.0, 4.84, 7.4], [3.6, 5.72, 8.35], [-3.6, 3.97, 8.35], [1.32, 6.42, 9.37], [-1.32, 3.27, 9.37], [2.42, 4.84, 10.18], [-0.0, 7.27, 10.19], [0.84, 8.58, 11.04], [-0.84, 1.12, 11.04], [1.58, 5.97, 11.95], [-1.58, 3.72, 11.95], [0.0, 4.85, 12.81], [-2.42, 2.42, 12.81], [1.12, 8.11, 13.68], [-1.12, 1.58, 13.68], [-1.12, 4.01, 14.56], [1.12, 5.68, 14.56], [0.0, 7.27, 15.43], [2.42, 4.85, 15.43], [3.26, 6.15, 16.29], [-3.26, 3.54, 16.29], [-0.84, 3.54, 17.18], [0.84, 6.15, 17.18], [2.42, 7.27, 18.04], [0.0, 4.85, 18.04], [3.53, 5.68, 18.88], [-3.54, 4.01, 18.89], [1.3, 6.42, 19.82], [-1.32, 3.26, 19.85], [2.41, 4.85, 20.68], [-0.01, 7.25, 20.69], [0.84, 8.58, 21.47], [-0.83, 1.07, 21.43], [1.55, 6.04, 22.56], [-1.57, 3.6, 22.77], [0.01, 4.8, 23.27], [2.37, 7.16, 23.72], [1.05, 8.48, 24.24], [-0.93, 1.33, 24.11], [0.12, 3.24, 44.51], [-5.75, 7.08, 44.51], [-3.68, 6.24, 43.57], [0.94, 1.17, 43.57], [-0.06, 4.22, 43.3], [-6.73, 7.25, 43.3], [-3.0, 10.86, 43.11], [1.17, 5.34, 43.11], [3.86, 4.99, 42.87], [-2.65, 8.18, 42.87], [-1.39, 5.1, 42.97], [-7.61, 8.57, 42.97], [-5.02, 12.35, 41.98], [-0.32, 7.36, 41.99], [-3.07, 9.53, 42.14], [2.5, 5.41, 42.13], [-5.71, 7.03, 41.94], [0.15, 3.2, 41.94], [-4.14, 4.97, 41.37], [-7.48, 11.32, 41.37], [-4.41, 9.79, 41.29], [2.24, 6.75, 41.28], [2.41, 4.19, 40.98], [-1.86, 9.63, 40.98], [-5.42, 5.82, 40.85], [1.37, 2.91, 40.85], [-1.87, 4.05, 40.53], [-6.55, 9.05, 40.54], [-4.05, 12.7, 39.86], [-0.68, 6.38, 39.87], [-5.57, 6.48, 39.41], [0.7, 3.07, 39.41], [1.79, 5.47, 38.84], [-3.13, 10.24, 38.84], [-4.32, 13.45, 38.48], [-1.42, 6.66, 38.48], [-2.51, 5.42, 38.3], [-7.91, 9.69, 38.31], [-5.32, 9.5, 38.18], [-2.32, 2.82, 38.17], [4.06, 4.59, 38.1], [-2.21, 8.0, 38.1], [-4.6, 6.94, 37.28], [0.25, 2.1, 37.28], [-2.6, 4.1, 37.27], [-6.6, 9.78, 37.28], [-0.29, 6.39, 37.28], [-4.07, 12.33, 37.27], [1.28, 4.45, 36.44], [-2.14, 10.73, 36.45], [-3.88, 4.39, 36.37], [-6.89, 11.07, 36.38], [-6.69, 8.47, 36.25], [-1.29, 4.19, 36.24], [-0.04, 5.27, 36.07], [-2.93, 12.07, 36.07], [3.54, 3.57, 35.71], [-1.22, 8.49, 35.71], [-3.59, 7.38, 35.09], [-0.23, 1.07, 35.11], [-0.3, 6.04, 34.69], [-3.67, 12.35, 34.67], [-7.43, 9.85, 34.07], [-2.67, 4.93, 34.07], [-3.86, 8.15, 33.71], [-0.96, 1.35, 33.71], [2.79, 4.95, 33.53], [-2.6, 9.23, 33.54], [-0.02, 9.04, 33.41], [-6.7, 12.04, 33.4], [-5.17, 8.97, 33.33], [-1.75, 2.69, 33.33], [0.71, 6.48, 32.5], [-4.13, 11.32, 32.51], [2.71, 3.64, 32.5], [-1.3, 9.32, 32.51], [0.18, 1.08, 32.51], [-3.6, 7.02, 32.5], [-7.95, 8.83, 31.67], [-1.68, 5.42, 31.68], [1.43, 3.92, 31.6], [-1.58, 10.61, 31.61], [-1.38, 8.01, 31.48], [-5.67, 13.42, 31.47], [-9.27, 9.66, 31.3], [-2.47, 6.76, 31.3], [-5.67, 7.96, 30.94], [-0.77, 3.16, 30.94], [1.67, 6.89, 30.35], [-4.51, 10.36, 30.34], [0.15, 0.73, 29.92], [-3.22, 7.05, 29.91], [-2.08, 9.43, 29.29], [2.61, 4.41, 29.28], [1.47, 7.64, 28.95], [-5.28, 10.57, 28.95], [-6.29, 9.27, 28.84], [-2.07, 3.8, 28.83], [0.48, 3.56, 28.45], [-6.08, 6.71, 28.52], [0.2, 8.53, 28.52], [-6.17, 11.84, 28.52], [-8.53, 10.77, 27.8], [-3.6, 6.07, 27.79], [-6.45, 8.05, 27.71], [-0.87, 3.96, 27.68], [-4.13, 10.32, 27.77], [1.71, 6.46, 27.79], [-2.59, 8.39, 26.92], [3.68, 4.96, 26.93], [-7.87, 8.4, 27.09], [-1.2, 5.39, 27.07], [-1.13, 2.75, 26.57], [-5.21, 8.23, 26.63], [-3.9, 9.22, 26.51], [2.8, 6.23, 26.53], [-0.35, 7.4, 26.25], [-5.01, 12.36, 26.24], [-4.03, 10.22, 25.24], [1.74, 6.28, 25.28]], "largest_force_eV_per_A": 0.055}, "run_times": ["structure search with the learned potential PET-MAD and D3 (288 atoms): 663 s on 16 vCPUs (Intel Xeon).", "r²SCAN+rVV10 potentials and edges of a bulk crystal in our DFT code, 2 runs (12 to 30 atoms): 6 to 16 s each on 16 vCPUs (AMD EPYC).", "HSE06 band edges of a bulk crystal in our DFT code (12 atoms): 11 s on 16 vCPUs (AMD EPYC).", "HSE06 band edges of a bulk crystal in our DFT code (30 atoms): 9 s on 60 vCPUs (AMD EPYC).", "r²SCAN+rVV10 relaxation of a slab in our DFT code, 3 runs (120 to 288 atoms): 143 to 1,267 s each on 16 vCPUs (Intel Xeon).", "r²SCAN+rVV10 single point of a slab in our DFT code, 3 runs (120 to 288 atoms): 110 to 1,693 s each on 16 vCPUs (Intel Xeon)."]}